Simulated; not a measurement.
{"material": "amorphous Al₆₅Si₃₅ oxynitride with 24% N", "family": "silicate, aluminate and oxynitride glasses", "design": {"Al": 65, "Mg": 0, "Sr": 0, "La": 0, "Y": 0, "Sc": 0, "Ta": 0, "Ti": 0, "nitrogen": 24}, "nominal_atomic_percent": {"Al": 26.05, "Si": 14.03, "O": 45.55, "N": 14.38}, "method": "One small cell of this glass, which a learned potential quenched from the melt. r²SCAN in the DFT code relaxed the atoms without spin, in a cell whose volume the potential had set, and HSE06 was run on the result. A gap lies between a cell's highest filled and lowest empty levels at Γ, so tail and defect states count. The formation energy is from the elements' crystals and O₂ and N₂ molecules, with no correction. The quench is many orders of magnitude faster than any real melt's, and the glass has no hydrogen or pores, so a deposited film may be denser or lighter. This composition may crystallise, unmix or lose nitrogen when it is really melted.", "check_against_measurements": "None of these values has been checked against measurements.", "atoms_in_the_cell": {"Al": 20, "N": 12, "O": 36, "Si": 12}, "shows_crystalline_order": false, "formation_energy_ev_per_atom": -2.518, "r2scan_gap_ev": 3.304, "hse06_gap_ev": 4.239, "relaxation": {"converged": true, "steps": 6, "energy_change_ev": -0.082, "largest_force_left_ev_per_angstrom": 0.066}, "structure_from_the_learned_potential": {"cubic_cell_side_angstrom": 9.855, "positions_angstrom": {"Al": [[9.003, 4.826, 6.115], [2.864, 1.313, 0.644], [1.722, 1.263, 7.988], [3.178, 5.1, 5.878], [8.08, 9.842, 1.86], [4.317, 0.632, 5.997], [9.389, 7.517, 2.225], [7.08, 2.721, 9.752], [1.105, 8.682, 0.118], [4.838, 5.059, 8.648], [4.495, 7.457, 4.925], [6.534, 7.19, 2.681], [5.739, 8.346, 7.822], [6.19, 4.827, 4.75], [9.479, 8.722, 7.218], [1.233, 4.948, 1.396], [6.866, 8.925, 5.476], [9.201, 2.143, 7.16], [9.459, 0.032, 4.422], [7.357, 2.333, 4.607]], "N": [[4.442, 0.895, 1.454], [6.607, 8.66, 1.635], [3.348, 4.703, 7.638], [2.777, 5.513, 2.266], [0.375, 8.611, 5.565], [7.615, 8.194, 7.132], [8.779, 5.595, 7.94], [0.068, 3.935, 2.444], [3.838, 1.344, 4.324], [4.998, 8.794, 6.176], [6.203, 3.263, 5.756], [1.248, 4.854, 9.407]], "O": [[8.973, 1.333, 2.827], [5.237, 9.182, 9.202], [0.035, 0.573, 7.605], [5.93, 6.454, 8.035], [5.823, 3.544, 8.648], [1.095, 7.29, 3.292], [2.473, 3.668, 5.139], [3.758, 7.858, 3.377], [5.293, 1.309, 7.28], [4.748, 5.695, 5.318], [6.324, 1.527, 3.37], [0.498, 7.696, 8.544], [7.037, 1.077, 0.598], [2.596, 1.186, 6.436], [4.448, 3.338, 2.501], [8.115, 6.192, 2.535], [8.901, 3.093, 5.728], [7.485, 3.976, 3.685], [7.643, 3.939, 0.972], [5.575, 5.646, 2.898], [6.312, 7.704, 4.341], [0.992, 1.645, 4.273], [1.631, 1.84, 1.749], [2.598, 6.812, 5.497], [0.923, 2.918, 7.647], [7.427, 5.682, 5.838], [2.784, 2.476, 9.12], [8.681, 8.755, 3.311], [0.051, 6.395, 0.869], [0.302, 5.791, 5.318], [9.486, 8.982, 1.022], [2.016, 0.179, 9.353], [4.733, 5.208, 0.492], [7.695, 2.304, 8.055], [7.927, 0.588, 5.295], [2.308, 7.999, 1.139]], "Si": [[0.462, 2.297, 2.732], [5.696, 9.779, 0.777], [6.162, 2.643, 7.264], [0.131, 6.077, 9.052], [4.368, 4.903, 2.018], [2.473, 2.08, 4.97], [2.626, 7.198, 2.478], [8.284, 4.501, 2.354], [7.456, 6.467, 7.306], [1.054, 7.181, 5.019], [2.144, 3.851, 8.432], [4.77, 1.753, 2.939]]}}, "structure_relaxed_by_dft": {"cubic_cell_side_angstrom": 9.855, "positions_angstrom": {"Al": [[9.007, 4.831, 6.121], [2.882, 1.323, 0.65], [1.728, 1.276, 7.996], [3.172, 5.099, 5.851], [8.079, 9.836, 1.855], [4.317, 0.621, 6.009], [9.391, 7.526, 2.221], [7.057, 2.734, 9.753], [1.124, 8.679, 0.118], [4.821, 5.053, 8.631], [4.494, 7.454, 4.904], [6.516, 7.195, 2.673], [5.732, 8.377, 7.821], [6.183, 4.822, 4.768], [9.478, 8.719, 7.213], [1.229, 4.948, 1.416], [6.869, 8.911, 5.469], [9.197, 2.149, 7.173], [9.468, 0.039, 4.408], [7.339, 2.329, 4.613]], "N": [[4.452, 0.891, 1.463], [6.623, 8.661, 1.626], [3.334, 4.71, 7.614], [2.781, 5.501, 2.274], [0.388, 8.624, 5.561], [7.61, 8.203, 7.136], [8.78, 5.608, 7.946], [0.053, 3.938, 2.455], [3.856, 1.348, 4.331], [5.006, 8.786, 6.16], [6.16, 3.241, 5.738], [1.25, 4.846, 9.424]], "O": [[9.007, 1.319, 2.811], [5.197, 9.161, 9.22], [0.034, 0.577, 7.624], [5.921, 6.455, 8.021], [5.801, 3.536, 8.633], [1.097, 7.301, 3.29], [2.47, 3.663, 5.113], [3.78, 7.868, 3.348], [5.294, 1.293, 7.302], [4.746, 5.7, 5.309], [6.337, 1.506, 3.375], [0.494, 7.69, 8.553], [7.033, 1.077, 0.587], [2.601, 1.189, 6.444], [4.485, 3.339, 2.527], [8.115, 6.196, 2.545], [8.893, 3.097, 5.738], [7.468, 3.973, 3.688], [7.629, 3.938, 0.985], [5.564, 5.66, 2.866], [6.319, 7.693, 4.337], [0.997, 1.634, 4.279], [1.662, 1.907, 1.757], [2.603, 6.825, 5.482], [0.927, 2.923, 7.632], [7.424, 5.677, 5.856], [2.774, 2.487, 9.12], [8.679, 8.756, 3.309], [0.045, 6.386, 0.882], [0.313, 5.802, 5.346], [9.51, 8.981, 1.027], [2.028, 0.188, 9.358], [4.687, 5.16, 0.469], [7.686, 2.306, 8.055], [7.933, 0.591, 5.294], [2.319, 7.975, 1.123]], "Si": [[0.472, 2.307, 2.745], [5.701, 9.773, 0.774], [6.145, 2.638, 7.256], [0.132, 6.072, 9.074], [4.367, 4.887, 2.014], [2.485, 2.075, 4.974], [2.636, 7.185, 2.476], [8.272, 4.506, 2.363], [7.452, 6.477, 7.313], [1.065, 7.186, 5.016], [2.14, 3.858, 8.424], [4.79, 1.749, 2.942]]}}, "run_times": ["a learned potential's quench at 7 K/ps in LAMMPS, 4 melts to a run, 4 runs (397 to 402 atoms): 3,487 to 3,598 s each on 4 vCPUs (Intel Xeon).", "a learned potential's quench of 6 small cells in LAMMPS (80 atoms): 215 s on 4 vCPUs (Intel Xeon).", "r²SCAN relaxation, 6 runs (80 to 82 atoms): 14 to 63 s each on 16 vCPUs (AMD EPYC, Intel Xeon).", "r²SCAN single point, 6 runs (80 to 82 atoms): 5 to 13 s each on 16 vCPUs (AMD EPYC).", "HSE06 single point, 6 runs (80 to 82 atoms): 12 to 33 s each on 16 vCPUs (AMD EPYC)."]}